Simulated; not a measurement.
{"material": "P4₂/nmc ZrO₂(001) on I-43m Li₃NbO₄(100)", "family": "junctions of semiconductors and insulators", "design": {"substrate": "Li3NbO4", "film": "ZrO2 P4_2/nmc", "fit": 1}, "method": "One abrupt interface between two stoichiometric slabs in vacuum, at 0 K, with the film strained to the substrate. Indices are on the axes of each space group's standard setting. Each crystal was relaxed beforehand in r²SCAN+rVV10 in VASP. The learned potential PET-MAD ranked its faces and endings, and with D3 chose the arrangement, and but for magnetic metals and some other magnets set the film's thinning and inner displacements and each slab's far face, which DFT holds as they are. r²SCAN+rVV10 in our DFT code (PAW, 480 eV, dipole correction) relaxed up to 6 Å on each side of the interface, and the same atoms of each slab alone, for up to three pairs of endings. The values are those of the pair with the highest work of separation less the cost of its two cuts, which is the potential's less what the bare slabs gain in DFT. Band edges are those of the unstrained bulk crystals in HSE06, plus any spin–orbit shift from r²SCAN in VASP, lined up by the atoms' potentials in each slab's middle, and followed to the interface along any field there.", "check_against_measurements": {"summary": "The valence offsets were compared with published measurements on 103 pairs, whatever face was measured, and the conduction offsets on 40, many of them derived from measured gaps. They were 0.91 and 0.93 eV off (root mean square). Half of the valence offsets were within 0.38 eV, but 19 missed by over 1 eV, and the worst by 3.9 eV. Sorted afterwards, those with a face that is said to be made neutral by a partly filled plane, or with a warning of a field, did no better than predicting no change, and those with a gap of over 6 eV were about 1.2 eV off. The work and the dipole are unchecked. About a fifth of the library was added after this comparison: most of its magnets, ordered alloys and semimetals, every crystal of over 24 atoms, and those with Pr, Nd or a noble gas.", "properties": {"valence offset": {"bar": "missed, with a mean error in a change of 0.92 eV, against a bar of 0.35 and 1.76 for predicting no change", "least_change_taken_as_resolved": "0.95 eV"}, "conduction offset": {"bar": "missed, with a mean error in a change of 0.70 eV, against a bar of 0.35 and 1.42 for predicting no change", "least_change_taken_as_resolved": "0.95 eV"}}}, "warnings": ["Only those faces of Li₃NbO₄ that have small cells were tried, so it may have one of lower energy.", "Nothing tests how far the two crystals would react in time, or whether this interface could be grown. Other faces, endings or oxygen contents can give very different values."], "caution": "Some of these results are doubtful; see the notes after them.", "substrate": {"formula": "Li3NbO4", "space_group": "I-43m", "lattice_lengths_A": [8.359, 8.359, 8.359], "face": "(100)", "cells_in_the_ending": 1, "outer_planes_before_relaxing": "Li₆Nb₂O₈, Li₆Nb₂O₈ at 2.3 Å", "on_the_relaxed_bare_face": "each element's outermost atom lies at a depth of 0.0 Å for O, 0.1 Å for Li and 0.4 Å for Nb", "hse06_gap_eV": 5.48, "r2scan_rvv10_gap_without_spin_orbit_coupling_eV": 4.44, "spin_orbit_coupling_included": true, "bare_ionisation_energy_eV": 7.31, "bare_electron_affinity_eV": 1.83}, "film": {"formula": "ZrO2", "space_group": "P4_2/nmc", "lattice_lengths_A": [3.596, 3.596, 5.201], "face": "(001)", "cells_in_the_ending": 1, "outer_planes_before_relaxing": "O, Zr at 1.0 Å, O at 2.1 Å, O at 2.6 Å", "on_the_relaxed_bare_face": "each element's outermost atom lies at a depth of 0.0 Å for O and 0.8 Å for Zr", "note": "The lattice lengths are the unstrained crystal's, and the bare levels the strained film's.", "hse06_gap_eV": 5.69, "r2scan_rvv10_gap_without_spin_orbit_coupling_eV": 4.58, "spin_orbit_coupling_included": true, "bare_ionisation_energy_eV": 8.51, "bare_electron_affinity_eV": 2.82}, "fit": "5 cells of ZrO₂(001) on 1 of Li₃NbO₄(100), with [2-10] along [001], in 69.9 Å² and 265 atoms; the film is strained by +4.0% and +4.0% in the plane and −1.3% along its normal", "values": {"valence_offset_eV": 0.73, "conduction_offset_eV": 0.94, "work_of_separation_J_per_m2": 1.03, "shortest_distance_across_A": 1.88, "interface_dipole_eV": 1.92, "alignment": "staggered (type II), with the lower conduction edge in Li₃NbO₄ and the higher valence edge in ZrO₂"}, "standard_errors": {}, "definitions": {"valence_offset_eV": "The film's valence edge less the substrate's.", "conduction_offset_eV": "The film's conduction edge less the substrate's.", "work_of_separation_J_per_m2": "The energy to part the interface into two relaxed slabs, with the film still strained.", "shortest_distance_across_A": "The shortest distance between an atom of the substrate and one of the film.", "interface_dipole_eV": "How far joining raises the film's levels against the substrate's, from where a common vacuum level puts them."}, "search": ["the learned potential PET-MAD, with D3's dispersion, relaxed 32 placings, and has a work of separation of 1.11 J/m² for this one", "Li₃NbO₄ ends, before relaxing and in one cell of its face, in Li₆Nb₂O₈, Li₆Nb₂O₈ at 2.3 Å", "ZrO₂ ends, before relaxing and in one cell of its face, in O, Zr at 1.0 Å, O at 2.1 Å, O at 2.6 Å"], "other_endings": [], "bonding": "shortest distance across 1.88 Å (O–Li, the film's atom first); contacts within 1.17 times their covalent radii and 0.7 Å of both atoms' shortest: O–Li 4.3 per nm² at 1.88–2.07 Å, Zr–O 7.2 per nm² at 2.11–2.54 Å, O–Nb 4.3 per nm² at 2.20–2.36 Å", "structure": {"cell_A": [[8.359, 0.0, 0.0], [0.0, 8.359, 0.0], [0.0, 0.0, 53.76]], "symbols": "Li Li O O Li Li Li Li O O O O O O Nb Nb Nb Nb O O O O O O Li Li Li Li O O Li Li Li Li O O Li Li Li Li O O O O O O Nb Nb Nb Nb O O O O O O Li Li Li Li O O Li Li Li Li O O Li Li Li Li O O O O O O Nb Nb Nb Nb O O O O O O Li Li Li Li O O Li Li Li Li O O Li Li Li Li O O O O O O Nb Nb Nb Nb O O O O O O Li Li Li Li O O Li Li Li Li O O Li Li Li Li O O O O O O Nb Nb Nb Nb O O O O O O Li Li Li Li O O Li Li O Zr O O Zr O O Zr O O Zr O O Zr O O Zr O O Zr O O Zr O O Zr O O Zr O O Zr O O Zr O O Zr O O Zr O O Zr O O Zr O O Zr O O Zr O O Zr O O Zr O O Zr O O Zr O O Zr O O Zr O O Zr O O Zr O O Zr O O Zr O O Zr O O Zr O O Zr O O Zr O O Zr O O Zr O O Zr O", "substrate_atoms": 160, "positions_from_the_learned_potential_A": [[7.3, 1.06, 7.48], [1.06, 7.3, 7.49], [3.27, 3.27, 7.37], [5.09, 5.08, 7.36], [7.44, 5.17, 7.46], [0.92, 3.19, 7.46], [5.17, 7.45, 7.46], [3.19, 0.91, 7.46], [1.2, 5.18, 7.43], [7.16, 3.18, 7.43], [5.18, 1.19, 7.43], [3.18, 7.16, 7.43], [7.32, 7.32, 7.61], [1.04, 1.03, 7.61], [5.29, 3.07, 7.7], [3.07, 5.29, 7.7], [1.19, 1.18, 9.46], [7.18, 7.17, 9.45], [3.14, 5.23, 9.55], [5.23, 3.13, 9.55], [3.05, 1.03, 9.62], [5.31, 7.33, 9.61], [7.32, 5.31, 9.61], [1.03, 3.05, 9.61], [5.06, 1.0, 9.63], [3.3, 7.36, 9.64], [7.36, 3.29, 9.63], [1.0, 5.06, 9.63], [7.41, 0.95, 9.68], [0.95, 7.4, 9.68], [3.16, 3.16, 9.8], [5.2, 5.2, 9.81], [3.16, 5.2, 11.57], [5.2, 3.16, 11.57], [7.41, 7.41, 11.6], [0.95, 0.95, 11.6], [3.29, 1.0, 11.65], [5.07, 7.36, 11.65], [1.0, 3.28, 11.65], [7.36, 5.07, 11.65], [5.32, 1.03, 11.68], [3.04, 7.33, 11.68], [1.03, 5.32, 11.68], [7.33, 3.04, 11.68], [3.15, 3.15, 11.78], [5.21, 5.21, 11.78], [1.18, 7.18, 11.82], [7.18, 1.18, 11.82], [5.36, 5.36, 13.64], [3.0, 3.0, 13.64], [7.33, 1.03, 13.69], [1.03, 7.33, 13.69], [7.22, 5.21, 13.79], [1.14, 3.15, 13.79], [3.15, 1.14, 13.79], [5.21, 7.22, 13.79], [0.89, 5.19, 13.81], [7.47, 3.17, 13.81], [3.17, 7.47, 13.81], [5.19, 0.89, 13.81], [3.23, 5.13, 13.87], [5.13, 3.23, 13.87], [7.35, 7.35, 13.94], [1.01, 1.01, 13.94], [7.35, 1.01, 15.71], [1.01, 7.35, 15.71], [3.23, 3.23, 15.78], [5.13, 5.13, 15.78], [7.47, 5.19, 15.83], [0.89, 3.17, 15.83], [5.19, 7.47, 15.83], [3.17, 0.89, 15.83], [1.14, 5.21, 15.85], [7.22, 3.15, 15.85], [5.21, 1.14, 15.85], [3.15, 7.22, 15.85], [7.33, 7.33, 15.96], [1.03, 1.03, 15.96], [5.36, 3.0, 16.0], [3.0, 5.36, 16.0], [1.18, 1.18, 17.82], [7.18, 7.18, 17.82], [3.15, 5.21, 17.87], [5.21, 3.15, 17.87], [3.04, 1.03, 17.97], [5.32, 7.33, 17.97], [7.33, 5.32, 17.97], [1.03, 3.04, 17.97], [5.07, 1.01, 17.99], [3.29, 7.35, 17.99], [7.35, 3.29, 17.99], [1.01, 5.07, 17.99], [7.41, 0.95, 18.05], [0.95, 7.41, 18.05], [3.17, 3.17, 18.12], [5.19, 5.19, 18.12], [3.17, 5.19, 19.89], [5.19, 3.17, 19.89], [7.41, 7.41, 19.96], [0.95, 0.95, 19.96], [3.29, 1.01, 20.01], [5.07, 7.35, 20.01], [1.01, 3.29, 20.01], [7.35, 5.07, 20.01], [5.32, 1.03, 20.03], [3.04, 7.33, 20.03], [1.03, 5.32, 20.03], [7.33, 3.04, 20.03], [3.15, 3.15, 20.14], [5.21, 5.21, 20.14], [1.18, 7.18, 20.18], [7.18, 1.18, 20.18], [5.35, 5.37, 22.01], [3.02, 3.01, 22.01], [7.37, 1.01, 22.04], [1.0, 7.37, 22.04], [7.23, 5.25, 22.18], [1.13, 3.11, 22.18], [3.1, 1.13, 22.16], [5.25, 7.23, 22.15], [0.89, 5.17, 22.18], [7.44, 3.18, 22.18], [3.2, 7.48, 22.17], [5.15, 0.88, 22.18], [3.24, 5.13, 22.19], [5.13, 3.23, 22.21], [7.33, 7.33, 22.09], [1.05, 1.06, 21.96], [7.21, 1.04, 24.0], [1.09, 7.28, 24.02], [3.25, 3.24, 24.11], [5.13, 5.15, 24.14], [7.47, 5.14, 24.19], [0.88, 3.28, 24.24], [5.1, 7.58, 24.46], [3.2, 0.82, 24.37], [1.13, 5.25, 24.2], [7.19, 3.09, 24.14], [5.19, 1.13, 24.2], [3.14, 7.22, 24.09], [7.88, 7.86, 24.84], [2.3, 0.65, 26.02], [5.31, 2.98, 24.4], [3.0, 5.38, 24.38], [1.39, 1.66, 27.22], [7.42, 7.17, 26.54], [3.22, 5.29, 26.19], [5.39, 3.12, 26.25], [2.91, 2.49, 28.16], [5.57, 7.55, 26.41], [7.23, 5.38, 26.07], [0.81, 3.01, 26.11], [5.32, 1.1, 26.85], [2.6, 7.25, 27.02], [7.33, 3.5, 26.2], [0.97, 4.97, 26.42], [8.08, 0.71, 27.7], [0.83, 6.61, 27.41], [3.96, 3.79, 27.3], [5.25, 5.59, 26.15], [7.96, 0.53, 46.4], [0.47, 7.14, 45.57], [2.01, 8.25, 44.78], [7.62, 1.22, 43.66], [0.78, 2.3, 42.84], [1.86, 0.71, 41.97], [8.06, 1.74, 41.04], [0.84, 0.22, 40.12], [2.51, 1.05, 39.13], [0.01, 1.89, 38.55], [1.68, 2.72, 37.56], [2.52, 1.05, 36.56], [0.01, 1.89, 35.98], [0.84, 0.22, 34.99], [2.67, 0.76, 34.09], [0.3, 1.24, 33.18], [2.13, 1.96, 32.39], [2.73, 0.28, 31.48], [8.26, 0.66, 30.45], [0.46, 7.3, 29.35], [2.24, 0.04, 28.73], [1.27, 5.54, 46.4], [2.14, 3.8, 45.57], [3.68, 4.9, 44.78], [0.94, 6.23, 43.66], [2.45, 7.31, 42.84], [3.53, 5.73, 41.97], [1.37, 6.75, 41.04], [2.51, 5.23, 40.12], [4.19, 6.07, 39.13], [1.68, 6.9, 38.55], [3.35, 7.74, 37.56], [4.19, 6.07, 36.56], [1.68, 6.91, 35.98], [2.51, 5.23, 34.99], [4.28, 5.89, 34.1], [1.95, 6.28, 33.11], [3.78, 6.99, 32.3], [4.52, 5.23, 31.57], [1.48, 5.78, 30.29], [2.23, 3.94, 29.63], [3.96, 4.95, 28.83], [4.61, 7.22, 46.4], [5.49, 5.47, 45.57], [7.03, 6.58, 44.78], [4.28, 7.9, 43.66], [5.79, 0.62, 42.84], [6.88, 7.4, 41.97], [4.72, 0.07, 41.04], [5.86, 6.9, 40.12], [7.53, 7.74, 39.13], [5.02, 0.21, 38.55], [6.69, 1.05, 37.56], [7.53, 7.74, 36.56], [5.02, 0.22, 35.98], [5.86, 6.9, 34.99], [7.71, 7.38, 34.03], [5.36, 7.97, 33.17], [7.19, 0.11, 32.24], [7.59, 6.68, 31.3], [4.73, 7.52, 30.41], [5.51, 5.72, 29.76], [6.96, 6.67, 28.65], [6.29, 3.87, 46.4], [7.16, 2.13, 45.57], [0.34, 3.23, 44.78], [5.95, 4.56, 43.66], [7.47, 5.64, 42.84], [0.19, 4.06, 41.97], [6.39, 5.08, 41.04], [7.53, 3.56, 40.12], [0.84, 4.39, 39.13], [6.69, 5.23, 38.55], [0.0, 6.07, 37.56], [0.85, 4.4, 36.56], [6.7, 5.23, 35.98], [7.53, 3.56, 34.99], [0.99, 4.1, 34.05], [7.0, 4.53, 33.11], [0.43, 5.23, 32.23], [1.09, 3.49, 31.41], [6.48, 3.96, 30.31], [7.17, 2.13, 29.55], [0.49, 3.13, 28.79], [2.94, 2.2, 46.4], [3.82, 0.46, 45.57], [5.35, 1.56, 44.78], [2.61, 2.89, 43.66], [4.12, 3.97, 42.84], [5.21, 2.39, 41.97], [3.05, 3.41, 41.04], [4.18, 1.89, 40.12], [5.86, 2.72, 39.13], [3.35, 3.56, 38.55], [5.02, 4.4, 37.56], [5.86, 2.73, 36.56], [3.35, 3.56, 35.98], [4.18, 1.89, 34.99], [6.0, 2.42, 34.05], [3.65, 3.02, 33.28], [5.46, 3.46, 32.23], [6.1, 1.68, 31.39], [3.42, 2.64, 30.72], [3.8, 0.89, 29.67], [5.5, 1.45, 28.68]], "relaxed_positions_A": [[7.3, 1.06, 7.48], [1.06, 7.3, 7.49], [3.27, 3.27, 7.37], [5.09, 5.08, 7.36], [7.44, 5.17, 7.46], [0.92, 3.19, 7.46], [5.17, 7.45, 7.46], [3.19, 0.91, 7.46], [1.2, 5.18, 7.43], [7.16, 3.18, 7.43], [5.18, 1.19, 7.43], [3.18, 7.16, 7.43], [7.32, 7.32, 7.61], [1.04, 1.03, 7.61], [5.29, 3.07, 7.7], [3.07, 5.29, 7.7], [1.19, 1.18, 9.46], [7.18, 7.17, 9.45], [3.14, 5.23, 9.55], [5.23, 3.13, 9.55], [3.05, 1.03, 9.62], [5.31, 7.33, 9.61], [7.32, 5.31, 9.61], [1.03, 3.05, 9.61], [5.06, 1.0, 9.63], [3.3, 7.36, 9.64], [7.36, 3.29, 9.63], [1.0, 5.06, 9.63], [7.41, 0.95, 9.68], [0.95, 7.4, 9.68], [3.16, 3.16, 9.8], [5.2, 5.2, 9.81], [3.16, 5.2, 11.57], [5.2, 3.16, 11.57], [7.41, 7.41, 11.6], [0.95, 0.95, 11.6], [3.29, 1.0, 11.65], [5.07, 7.36, 11.65], [1.0, 3.28, 11.65], [7.36, 5.07, 11.65], [5.32, 1.03, 11.68], [3.04, 7.33, 11.68], [1.03, 5.32, 11.68], [7.33, 3.04, 11.68], [3.15, 3.15, 11.78], [5.21, 5.21, 11.78], [1.18, 7.18, 11.82], [7.18, 1.18, 11.82], [5.36, 5.36, 13.64], [3.0, 3.0, 13.64], [7.33, 1.03, 13.69], [1.03, 7.33, 13.69], [7.22, 5.21, 13.79], [1.14, 3.15, 13.79], [3.15, 1.14, 13.79], [5.21, 7.22, 13.79], [0.89, 5.19, 13.81], [7.47, 3.17, 13.81], [3.17, 7.47, 13.81], [5.19, 0.89, 13.81], [3.23, 5.13, 13.87], [5.13, 3.23, 13.87], [7.35, 7.35, 13.94], [1.01, 1.01, 13.94], [7.35, 1.01, 15.71], [1.01, 7.35, 15.71], [3.23, 3.23, 15.78], [5.13, 5.13, 15.78], [7.47, 5.19, 15.83], [0.89, 3.17, 15.83], [5.19, 7.47, 15.83], [3.17, 0.89, 15.83], [1.14, 5.21, 15.85], [7.22, 3.15, 15.85], [5.21, 1.14, 15.85], [3.15, 7.22, 15.85], [7.33, 7.33, 15.96], [1.03, 1.03, 15.96], [5.36, 3.0, 16.0], [3.0, 5.36, 16.0], [1.18, 1.18, 17.82], [7.18, 7.18, 17.82], [3.15, 5.21, 17.87], [5.21, 3.15, 17.87], [3.04, 1.03, 17.97], [5.32, 7.33, 17.97], [7.33, 5.32, 17.97], [1.03, 3.04, 17.97], [5.07, 1.01, 17.99], [3.29, 7.35, 17.99], [7.35, 3.29, 17.99], [1.01, 5.07, 17.99], [7.41, 0.95, 18.05], [0.95, 7.41, 18.05], [3.17, 3.17, 18.12], [5.19, 5.19, 18.12], [3.17, 5.19, 19.89], [5.19, 3.17, 19.89], [7.41, 7.41, 19.96], [0.95, 0.95, 19.96], [3.29, 1.01, 20.01], [5.07, 7.35, 20.01], [1.01, 3.29, 20.01], [7.35, 5.07, 20.01], [5.32, 1.03, 20.03], [3.04, 7.33, 20.03], [1.03, 5.32, 20.03], [7.33, 3.04, 20.03], [3.15, 3.15, 20.14], [5.21, 5.21, 20.14], [1.18, 7.18, 20.18], [7.18, 1.18, 20.18], [5.34, 5.36, 22.01], [3.02, 3.01, 22.02], [7.37, 1.01, 22.04], [1.01, 7.37, 22.04], [7.23, 5.25, 22.18], [1.14, 3.12, 22.18], [3.11, 1.13, 22.15], [5.25, 7.23, 22.14], [0.9, 5.17, 22.19], [7.44, 3.18, 22.19], [3.2, 7.48, 22.18], [5.15, 0.87, 22.19], [3.24, 5.13, 22.19], [5.13, 3.23, 22.21], [7.33, 7.33, 22.11], [1.06, 1.06, 21.98], [7.21, 1.04, 24.01], [1.1, 7.28, 24.04], [3.25, 3.23, 24.1], [5.14, 5.15, 24.14], [7.47, 5.15, 24.21], [0.89, 3.27, 24.26], [5.11, 7.58, 24.49], [3.21, 0.81, 24.4], [1.13, 5.25, 24.2], [7.19, 3.09, 24.15], [5.2, 1.13, 24.2], [3.13, 7.22, 24.1], [7.89, 7.87, 24.87], [2.34, 0.66, 26.06], [5.31, 2.98, 24.41], [3.01, 5.38, 24.39], [1.4, 1.67, 27.26], [7.43, 7.17, 26.57], [3.22, 5.28, 26.2], [5.38, 3.13, 26.25], [2.92, 2.51, 28.2], [5.57, 7.54, 26.42], [7.25, 5.37, 26.1], [0.82, 3.01, 26.12], [5.31, 1.09, 26.87], [2.6, 7.26, 27.08], [7.33, 3.48, 26.22], [0.96, 4.96, 26.46], [8.09, 0.7, 27.71], [0.84, 6.6, 27.44], [3.97, 3.8, 27.34], [5.27, 5.57, 26.17], [7.98, 0.45, 46.39], [0.49, 7.07, 45.56], [2.03, 8.17, 44.78], [7.65, 1.14, 43.66], [0.8, 2.22, 42.83], [1.89, 0.64, 41.96], [8.08, 1.66, 41.03], [0.86, 0.14, 40.12], [2.54, 0.98, 39.12], [0.03, 1.81, 38.54], [1.7, 2.65, 37.55], [2.54, 0.98, 36.56], [0.03, 1.81, 35.98], [0.86, 0.14, 34.98], [2.68, 0.7, 34.07], [0.29, 1.22, 33.21], [2.1, 1.98, 32.42], [2.71, 0.3, 31.49], [8.26, 0.67, 30.48], [0.46, 7.32, 29.39], [2.24, 0.06, 28.76], [1.29, 5.47, 46.39], [2.17, 3.72, 45.56], [3.7, 4.83, 44.78], [0.96, 6.16, 43.66], [2.47, 7.24, 42.83], [3.56, 5.65, 41.96], [1.4, 6.68, 41.03], [2.54, 5.16, 40.12], [4.21, 5.99, 39.12], [1.7, 6.83, 38.54], [3.37, 7.66, 37.55], [4.21, 5.99, 36.56], [1.7, 6.83, 35.98], [2.54, 5.16, 34.98], [4.28, 5.85, 34.09], [1.94, 6.27, 33.13], [3.76, 7.0, 32.33], [4.5, 5.24, 31.58], [1.48, 5.8, 30.32], [2.23, 3.96, 29.66], [3.97, 4.97, 28.85], [4.64, 7.14, 46.39], [5.51, 5.4, 45.56], [7.05, 6.5, 44.78], [4.3, 7.83, 43.66], [5.82, 0.55, 42.83], [6.9, 7.33, 41.96], [4.74, -0.01, 41.03], [5.88, 6.83, 40.12], [7.55, 7.66, 39.12], [5.04, 0.14, 38.54], [6.71, 0.98, 37.55], [7.56, 7.67, 36.56], [5.05, 0.14, 35.98], [5.88, 6.83, 34.98], [7.72, 7.32, 34.01], [5.35, 7.97, 33.2], [7.17, 0.11, 32.26], [7.57, 6.69, 31.3], [4.73, 7.54, 30.45], [5.52, 5.75, 29.79], [6.96, 6.69, 28.67], [6.31, 3.8, 46.39], [7.18, 2.05, 45.56], [0.36, 3.16, 44.78], [5.98, 4.48, 43.66], [7.49, 5.56, 42.83], [0.21, 3.98, 41.96], [6.41, 5.01, 41.03], [7.55, 3.49, 40.12], [0.86, 4.32, 39.12], [6.72, 5.15, 38.54], [0.03, 5.99, 37.55], [0.87, 4.32, 36.56], [6.72, 5.16, 35.98], [7.55, 3.49, 34.98], [1.0, 4.03, 34.03], [6.99, 4.52, 33.14], [0.4, 5.23, 32.25], [1.06, 3.49, 31.41], [6.48, 3.98, 30.35], [7.17, 2.15, 29.58], [0.5, 3.12, 28.81], [2.97, 2.13, 46.39], [3.84, 0.38, 45.56], [5.38, 1.48, 44.78], [2.63, 2.81, 43.66], [4.15, 3.89, 42.83], [5.23, 2.31, 41.96], [3.07, 3.33, 41.03], [4.21, 1.81, 40.12], [5.88, 2.65, 39.12], [3.37, 3.48, 38.54], [5.04, 4.32, 37.55], [5.88, 2.65, 36.56], [3.38, 3.49, 35.98], [4.21, 1.81, 34.98], [6.01, 2.37, 34.03], [3.64, 3.01, 33.32], [5.43, 3.46, 32.25], [6.07, 1.69, 31.4], [3.43, 2.67, 30.76], [3.8, 0.91, 29.71], [5.51, 1.47, 28.7]], "largest_force_eV_per_A": 0.025}, "notes_on_the_results": {"warnings": ["In the slab of ZrO₂, the elements' potentials have shifted from the bulk's by amounts that differ by 0.26 eV, and their mean places its edges.", "The joined cell has rearranged, moving an atom of O in Li₃NbO₄ by 2.4 Å and an atom of Zr in ZrO₂ by 1.4 Å, and another search could end elsewhere.", "The crystals have begun to react or mix, and the values include that. These atoms have lost at least half of their shortest bonds to their own crystal, and are bonded to the other: 2 O of Li₃NbO₄ (from Li to Zr) and 1 Li of Li₃NbO₄ (from O to O).", "Alone, the slab of ZrO₂ has rearranged, moving an atom of Zr by 1.5 Å, much as in the joined cell. Its bare levels are that slab's, and the work is measured against it.", "In the joined cell, through much of the slab of ZrO₂, some distances between neighbours have changed by about 0.7 Å beyond any strain, so it may no longer have the structure that is named."]}, "run_times": ["structure search with the learned potential PET-MAD and D3 (265 atoms): 745 s on 16 vCPUs (Intel Xeon).", "r²SCAN+rVV10 potentials and edges of a bulk crystal in our DFT code, 2 runs (6 to 32 atoms): 4 to 9 s each on 16 vCPUs (AMD EPYC).", "HSE06 band edges of a bulk crystal in our DFT code (32 atoms): 17 s on 60 vCPUs (AMD EPYC).", "HSE06 band edges of a bulk crystal in our DFT code (6 atoms): 6 s on 16 vCPUs (AMD EPYC).", "r²SCAN+rVV10 relaxation of a slab in our DFT code, 3 runs (105 to 265 atoms): 62 to 860 s each on 16 vCPUs (Intel Xeon).", "r²SCAN+rVV10 single point of a slab in our DFT code (265 atoms): 277 s on 60 vCPUs (AMD EPYC).", "r²SCAN+rVV10 single point of a slab in our DFT code, 2 runs (105 to 160 atoms): 65 to 142 s each on 16 vCPUs (AMD EPYC)."]}